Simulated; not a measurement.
{"material": "P6₃/mmc Ti₂AlC(0001) on Pnma Ca₂Sn(100)", "family": "metals on semiconductors and insulators", "design": {"substrate": "Ca2Sn", "film": "Ti2AlC", "fit": 1}, "method": "One abrupt interface between two stoichiometric slabs in vacuum, at 0 K, with the film strained to the substrate. Indices are on the axes of each space group's standard setting. Each crystal was relaxed beforehand in r²SCAN+rVV10 in VASP. The learned potential PET-MAD ranked its faces and endings, and with D3 chose the arrangement, and but for magnetic metals and some other magnets set the film's thinning and inner displacements and each slab's far face, which DFT holds as they are. r²SCAN+rVV10 in our DFT code (PAW, 480 eV, dipole correction) relaxed up to 6 Å on each side of the interface, and the same atoms of each slab alone, for up to three pairs of endings. The values are those of the pair with the highest work of separation less the cost of its two cuts, which is the potential's less what the bare slabs gain in DFT. Band edges are those of the unstrained bulk crystals in HSE06, plus any spin–orbit shift from r²SCAN in VASP, lined up by the atoms' potentials in each slab's middle, and followed to the interface along any field there.", "check_against_measurements": {"summary": "The barriers were compared with published measurements on 249 pairs, whatever face was measured and with a pair's two barriers related by its measured gap, and were 0.45 eV off for electrons and 0.53 for holes (root mean square), with the largest misses on wide gaps. Their differences between two substrates under one metal beat predicting none, though for electrons only narrowly without the gaps of over 5 eV, but those between two metals on one substrate didn't: they were 0.44 eV off against 0.38, though 70% of those measured at 0.2 eV or more had the right sign. The works were compared with those of 62 pairs, mostly from liquid drops on ceramics or glass and then raised by 28% (the median by which the solid metals' calculated surface energies exceed their liquids' measured surface tensions), and were 0.76 J/m² too high on average, most of all on nitrides, SiC and diamond, and their differences were worse than predicting none (1.04 against 0.54 J/m²). The dipole is unchecked. Where two metals' barriers were calculated to differ by 0.65 eV or more, the measured difference was typically a third of that, so a ranking of metals is the calculation's, and may not hold in real contacts. The 25 electron barriers that were calculated at 0.6 eV or less, with 1.5 eV or more for holes, were 0.5 eV too low on average. About a fifth of the library was added after this comparison: most of its magnets, ordered alloys and semimetals, every crystal of over 24 atoms, and those with Pr, Nd or a noble gas. Eleven electron barriers with those metals, seven of them Cr's, were then 0.77 eV off, or 0.43 without Cr on BN, which was 2.2 eV too low. Three more were stopped unfinished.", "properties": {"electron barrier": {"bar": "missed, with an error in a change of substrate of 0.63 eV, against a bar of 0.40 and 1.31 for predicting no change", "least_change_taken_as_resolved": "0.65 eV"}, "hole barrier": {"bar": "missed, with an error in a change of substrate of 0.80 eV, against a bar of 0.40 and 1.71 for predicting no change", "least_change_taken_as_resolved": "0.8 eV"}}, "failed": {"a barrier's change between two metals on one substrate": "an error of 0.44 eV, against a bar of 0.40 and 0.38 for predicting no change", "work of separation": "an error in a change of 1.04 J/m², against a bar of 0.45 and 0.54 for predicting no change"}}, "known_limit": "Against measurements of liquid metals on crystals with a gap, this method's works of separation did worse than predicting no change. They are those of ideal, clean faces, and can be many times the measured ones, above all on diamond, SiC and nitrides.", "warnings": ["Nothing tests how far the two crystals would react in time, or whether this interface could be grown. Other faces, endings or oxygen contents can give very different values."], "caution": "Some of these results are doubtful; see the notes after them.", "substrate": {"formula": "Ca2Sn", "space_group": "Pnma", "lattice_lengths_A": [7.907, 5.04, 9.531], "face": "(100)", "cells_in_the_ending": 1, "outer_planes_before_relaxing": "Ca, Ca at 1.1 Å, Sn₂ at 1.8 Å, Ca at 2.5 Å", "on_the_relaxed_bare_face": "each element's outermost atom lies at a depth of 0.0 Å for Ca and 1.1 Å for Sn", "hse06_gap_eV": 0.38, "r2scan_rvv10_gap_without_spin_orbit_coupling_eV": 0.31, "spin_orbit_coupling_included": true, "bare_ionisation_energy_eV": 2.44, "bare_electron_affinity_eV": 2.06}, "film": {"formula": "Ti2AlC", "space_group": "P6_3/mmc", "lattice_lengths_A": [3.052, 3.052, 13.682], "face": "(0001)", "cells_in_the_ending": 1, "outer_planes_before_relaxing": "Ti, C at 1.1 Å, Ti at 2.3 Å", "on_the_relaxed_bare_face": "each element's outermost atom lies at a depth of 0.0 Å for Ti, 1.1 Å for C and 4.6 Å for Al", "note": "The lattice lengths are the unstrained crystal's, and the bare levels the strained film's.", "bare_work_function_eV": 4.81}, "fit": "6 cells of Ti₂AlC(0001) on 1 of Ca₂Sn(100), with [1-100] along [010], in 48.0 Å² and 84 atoms; the film is strained by +4.1% and −4.7% in the plane and +0.4% along its normal", "values": {"electron_barrier_eV": -0.05, "hole_barrier_eV": 0.43, "work_of_separation_J_per_m2": 1.69, "shortest_distance_across_A": 2.85, "interface_dipole_eV": 2.8}, "standard_errors": {"electron_barrier_eV": 0.2, "hole_barrier_eV": 0.2, "interface_dipole_eV": 0.2}, "definitions": {"electron_barrier_eV": "The substrate's conduction edge less the Fermi level.", "hole_barrier_eV": "The Fermi level less the substrate's valence edge.", "work_of_separation_J_per_m2": "The energy to part the interface into two relaxed slabs, with the film still strained.", "shortest_distance_across_A": "The shortest distance between an atom of the substrate and one of the film.", "interface_dipole_eV": "How far joining raises the film's levels against the substrate's, from where a common vacuum level puts them.", "standard_errors": "Rough allowances for tied endings, a field in a slab, charge in r²SCAN's bands or a semimetal's gap on the k-mesh. They aren't statistical, and leave out the method's own error."}, "search": ["the learned potential PET-MAD, with D3's dispersion, relaxed 32 placings of 2 pairs of endings, and has a work of separation of 1.94 J/m² for this one", "Ca₂Sn ends, before relaxing and in one cell of its face, in Ca, Ca at 1.1 Å, Sn₂ at 1.8 Å, Ca at 2.5 Å", "Ti₂AlC ends, before relaxing and in one cell of its face, in Ti, C at 1.1 Å, Ti at 2.3 Å"], "other_endings": ["in the same DFT with Ti₂AlC ending in Al, Ti at 2.3 Å, which ranks 0.73 J/m² behind: electron barrier 0.04 eV, hole barrier 0.34 eV, dipole +2.19 eV and work of separation 0.96 J/m², with a bare work function of 4.29 eV for Ti₂AlC and Al–Ca nearest across (its joined cell's furthest atom, of Al, moved 1.46 Å; less sure, for charge in r²SCAN's own bands and a rearranged joined cell)"], "bonding": "shortest distance across 2.85 Å (Ti–Ca, the film's atom first); contacts within 1.17 times their covalent radii and 0.7 Å of both atoms' shortest: Ti–Ca 14.6 per nm² at 2.85–3.71 Å, Ti–Sn 12.5 per nm² at 2.94–3.36 Å", "structure": {"cell_A": [[5.04, 0.0, 0.0], [0.0, 9.531, 0.0], [0.0, 0.0, 50.4]], "symbols": "Ca Ca Sn Sn Ca Ca Ca Ca Sn Sn Ca Ca Ca Ca Sn Sn Ca Ca Ca Ca Sn Sn Ca Ca Ca Ca Sn Sn Ca Ca Ca Ca Sn Sn Ca Ca Al Ti C Ti Al Ti C Ti Al Ti C Ti Al Ti C Ti Al Ti C Ti Al Ti C Ti Al Ti C Ti Al Ti C Ti Al Ti C Ti Al Ti C Ti Al Ti C Ti Al Ti C Ti", "substrate_atoms": 36, "positions_from_the_learned_potential_A": [[1.26, 7.79, 7.55], [1.26, 4.0, 8.03], [3.78, 5.95, 8.68], [1.26, 1.11, 9.1], [3.78, 9.01, 9.79], [3.79, 3.03, 10.67], [1.26, 6.54, 11.14], [1.26, 0.69, 12.23], [3.78, 8.49, 12.94], [1.26, 3.72, 12.95], [3.78, 5.44, 13.68], [3.78, 1.75, 14.74], [1.26, 7.78, 15.1], [1.26, 4.09, 16.16], [3.78, 5.81, 16.89], [1.26, 1.04, 16.9], [3.78, 8.85, 17.63], [3.78, 3.01, 18.69], [1.26, 6.52, 19.05], [1.26, 0.68, 20.11], [3.78, 8.49, 20.85], [1.26, 3.72, 20.85], [3.78, 5.44, 21.58], [3.78, 1.75, 22.65], [1.26, 7.78, 23.01], [1.26, 4.09, 24.07], [3.78, 5.81, 24.8], [1.26, 1.04, 24.81], [3.77, 8.84, 25.65], [3.77, 2.9, 26.16], [1.28, 6.46, 26.86], [1.22, 0.37, 28.09], [3.69, 8.34, 29.07], [1.31, 3.63, 28.77], [3.82, 5.36, 28.8], [3.79, 1.94, 29.18], [4.05, 8.38, 42.85], [3.24, 0.44, 40.61], [2.42, 8.38, 39.45], [4.11, 8.38, 38.3], [3.3, 0.44, 36.04], [4.12, 8.38, 33.78], [2.41, 8.38, 32.63], [3.22, 0.4, 31.55], [4.05, 2.03, 42.85], [3.24, 3.62, 40.61], [2.42, 2.03, 39.45], [4.11, 2.03, 38.3], [3.3, 3.62, 36.04], [4.12, 2.02, 33.79], [2.42, 2.03, 32.65], [3.22, 3.65, 31.55], [1.53, 0.44, 42.85], [0.72, 2.03, 40.61], [4.94, 0.44, 39.45], [1.59, 0.44, 38.3], [0.78, 2.03, 36.04], [1.59, 0.44, 33.79], [4.95, 0.43, 32.61], [0.76, 2.04, 31.49], [4.05, 5.21, 42.85], [3.24, 6.79, 40.61], [2.42, 5.21, 39.45], [4.11, 5.21, 38.3], [3.3, 6.8, 36.04], [4.12, 5.21, 33.78], [2.41, 5.2, 32.65], [3.23, 6.79, 31.52], [1.53, 3.62, 42.85], [0.72, 5.21, 40.61], [4.94, 3.62, 39.45], [1.59, 3.62, 38.3], [0.78, 5.21, 36.04], [1.58, 3.61, 33.8], [4.94, 3.62, 32.63], [0.73, 5.17, 31.46], [1.53, 6.8, 42.85], [0.72, 8.38, 40.61], [4.94, 6.79, 39.45], [1.59, 6.79, 38.3], [0.78, 8.39, 36.04], [1.58, 6.8, 33.77], [4.95, 6.8, 32.59], [0.71, 8.4, 31.41]], "relaxed_positions_A": [[1.26, 7.79, 7.55], [1.26, 4.0, 8.03], [3.78, 5.95, 8.68], [1.26, 1.11, 9.1], [3.78, 9.01, 9.79], [3.79, 3.03, 10.67], [1.26, 6.54, 11.14], [1.26, 0.69, 12.23], [3.78, 8.49, 12.94], [1.26, 3.72, 12.95], [3.78, 5.44, 13.68], [3.78, 1.75, 14.74], [1.26, 7.78, 15.1], [1.26, 4.09, 16.16], [3.78, 5.81, 16.89], [1.26, 1.04, 16.9], [3.78, 8.85, 17.63], [3.78, 3.01, 18.69], [1.26, 6.52, 19.05], [1.26, 0.68, 20.11], [3.78, 8.49, 20.85], [1.26, 3.72, 20.85], [3.78, 5.44, 21.58], [3.78, 1.75, 22.65], [1.26, 7.78, 23.01], [1.26, 4.09, 24.07], [3.78, 5.81, 24.8], [1.26, 1.04, 24.81], [3.77, 8.85, 25.76], [3.78, 2.9, 26.21], [1.28, 6.48, 26.93], [1.2, 0.41, 28.11], [3.67, 8.32, 29.09], [1.29, 3.64, 28.86], [3.8, 5.37, 28.76], [3.76, 1.91, 29.2], [4.13, 8.38, 42.91], [3.33, 0.43, 40.67], [2.5, 8.38, 39.51], [4.2, 8.38, 38.36], [3.38, 0.44, 36.1], [4.14, 8.37, 33.82], [2.43, 8.37, 32.65], [3.26, 0.42, 31.58], [4.13, 2.02, 42.91], [3.33, 3.61, 40.67], [2.5, 2.02, 39.51], [4.2, 2.02, 38.36], [3.38, 3.61, 36.1], [4.14, 2.02, 33.86], [2.44, 2.03, 32.7], [3.25, 3.64, 31.59], [1.61, 0.43, 42.91], [0.81, 2.02, 40.67], [5.02, 0.43, 39.51], [1.68, 0.43, 38.36], [0.86, 2.02, 36.1], [1.61, 0.43, 33.84], [4.97, 0.43, 32.67], [0.76, 2.02, 31.55], [4.13, 5.2, 42.91], [3.33, 6.79, 40.67], [2.5, 5.2, 39.51], [4.2, 5.2, 38.36], [3.38, 6.79, 36.1], [4.13, 5.21, 33.85], [2.42, 5.2, 32.68], [3.26, 6.77, 31.56], [1.61, 3.61, 42.91], [0.81, 5.2, 40.67], [5.02, 3.61, 39.51], [1.68, 3.61, 38.36], [0.86, 5.2, 36.1], [1.6, 3.62, 33.85], [4.96, 3.61, 32.69], [0.72, 5.17, 31.51], [1.61, 6.79, 42.91], [0.81, 8.38, 40.67], [5.02, 6.79, 39.51], [1.68, 6.79, 38.36], [0.86, 8.38, 36.1], [1.59, 6.79, 33.82], [4.96, 6.8, 32.63], [0.73, 8.42, 31.46]], "largest_force_eV_per_A": 0.015}, "notes_on_the_results": {"warnings": ["The Fermi level has reached r²SCAN's own conduction band, whose carriers hold it back, so the barriers are less sure. The edges are read just behind the relaxed atoms.", "A negative barrier's size isn't reliable, since the edges were corrected after the charge had settled, and the k-mesh misses the band's extremum. It means that there is little or no barrier, and that the other is about the gap.", "The joined cell has rearranged, moving an atom of Ca in Ca₂Sn by 1.4 Å, and another search could end elsewhere."]}, "run_times": ["structure search with the learned potential PET-MAD and D3 (84 atoms): 94 s on 16 vCPUs (Intel Xeon).", "r²SCAN+rVV10 potentials and edges of a bulk crystal in our DFT code (12 atoms): 7 s on 16 vCPUs (AMD EPYC).", "HSE06 band edges of a bulk crystal in our DFT code (12 atoms): 13 s on 16 vCPUs (AMD EPYC).", "r²SCAN+rVV10 relaxation of a slab in our DFT code, 5 runs (36 to 84 atoms): 24 to 202 s each on 16 vCPUs (AMD EPYC).", "r²SCAN+rVV10 single point of a slab in our DFT code, 5 runs (36 to 84 atoms): 37 to 179 s each on 16 vCPUs (AMD EPYC, Intel Xeon)."]}